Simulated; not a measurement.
{"series": "On bare amorphous HfO₂, MCl₄ converts the oxide: one Hf atom leaves with Cl ligands, and the rest of the reagent stays", "what_changes": "the central atom M", "about": "These values are gathered from the members' own records, and the series may have further members that aren't given here. A pair of members is compared in the methods that have both. The methods disagree on it if two put it in opposite orders, each by more than any stated margin, and it's otherwise too close to tell if one is within that margin. Signs are counted likewise. A percentage is null where the mean size is within the margin. Agreement between methods doesn't show that they're right.", "quantities": [{"quantity": "the energy of the conversion, in eV", "methods_and_checks": ["A model of a step in thermal atomic layer etching. Materials and reagents are varied systematically, so this pair needn't be a known or workable etch. Each value is the energy of its equation's right side less the left, so a large positive one is a very unfavourable step. What isn't in square brackets is a gas. Each gas is the one written molecule, though some would condense or form dimers, as those of Al and Ga do strongly. A conversion counts from the free reagent and the bare surface, so it includes the binding of all that stays. The merely adsorbed reagent may lie far lower, so a negative value doesn't show that the oxide is etched. Plane-wave PAW DFT, with no zero-point terms. Learned potentials proposed the structures, r²SCAN+rVV10 converged them, and any other method is a single point on those. RPBE has no dispersion term, so can put a state that dispersion binds, as it does a large adsorbed molecule, far too high. This sort of step hasn't been checked against measurements on surfaces. With two or more ligands on the atom, one search alone can miss a far lower form. "], "members": [{"member": "Si", "note": "[surface] + SiCl₄ → [converted surface] + HfCl₄. Its own record lists a doubt.", "r²SCAN+rVV10": -0.12, "HSE06-D3(BJ)": -0.2, "rev-vdW-DF2": -0.12, "RPBE": -0.45, "ωB97M-V": 0.03}, {"member": "Ti", "note": "[surface] + TiCl₄ → [converted surface] + HfCl₄. Its own record lists a doubt.", "r²SCAN+rVV10": 0.42, "HSE06-D3(BJ)": 0.32, "rev-vdW-DF2": 0.36, "RPBE": 0.07, "ωB97M-V": 0.41}, {"member": "Zr", "note": "[surface] + ZrCl₄ → [converted surface] + HfCl₄. Its own record lists a doubt.", "r²SCAN+rVV10": 0.01, "HSE06-D3(BJ)": -0.06, "rev-vdW-DF2": -0.02, "RPBE": -0.01, "ωB97M-V": -0.04}], "agreement": {"margin": 0.03, "all methods but RPBE": {"on_each_member's_sign": {"agree": 1, "disagree": 0, "too_close_to_tell": 2}, "on_each_pair's_order": {"agree": 2, "disagree": 1}}, "all methods": {"on_each_member's_sign": {"agree": 1, "disagree": 0, "too_close_to_tell": 2}, "on_each_pair's_order": {"agree": 2, "disagree": 1}}, "HSE06-D3(BJ) against r²SCAN+rVV10": {"on_each_member's_sign": {"agree": 2, "disagree": 0, "too_close_to_tell": 1}, "on_each_pair's_order": {"agree": 3, "disagree": 0}, "mean_difference": -0.0833, "mean_absolute_difference_as_percent_of_the_mean_size": 45.5, "mean_absolute_difference_in_changes_between_members_as_percent_of_their_mean_size": 5.6}, "rev-vdW-DF2 against r²SCAN+rVV10": {"on_each_member's_sign": {"agree": 2, "disagree": 0, "too_close_to_tell": 1}, "on_each_pair's_order": {"agree": 3, "disagree": 0}, "mean_difference": -0.03, "mean_absolute_difference_as_percent_of_the_mean_size": 16.4, "mean_absolute_difference_in_changes_between_members_as_percent_of_their_mean_size": 11.1}, "ωB97M-V against r²SCAN+rVV10": {"on_each_member's_sign": {"agree": 1, "disagree": 0, "too_close_to_tell": 2}, "on_each_pair's_order": {"agree": 2, "disagree": 1}, "mean_difference": 0.03, "mean_absolute_difference_as_percent_of_the_mean_size": 38.2, "mean_absolute_difference_in_changes_between_members_as_percent_of_their_mean_size": 37.0}, "RPBE against r²SCAN+rVV10": {"on_each_member's_sign": {"agree": 2, "disagree": 0, "too_close_to_tell": 1}, "on_each_pair's_order": {"agree": 3, "disagree": 0}, "mean_difference": -0.233, "mean_absolute_difference_as_percent_of_the_mean_size": 127.3, "mean_absolute_difference_in_changes_between_members_as_percent_of_their_mean_size": 61.1}}}]}